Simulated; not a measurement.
{"formula": "Bi2Mo3O12", "space_group": "C2/c", "property": "effective masses", "method": {"name": "r²SCAN without spin–orbit coupling or phonons, as the bare bands' conductivity masses, averaged over each edge's carriers at 300 K", "program": "The DFT code and BoltzTraP2 26.3.1"}, "notes": ["A carrier's mass is the harmonic mean over directions.", "The distance to the next band is the least at one k-point, among the states within 0.1 eV of the edge.", "Spin–orbit coupling on its heavy atoms can change the masses markedly.", "Coordinates of k are in the reciprocal axes of the conventional cell.", "The remaining notes are on the crystal's structure and ground state.", "With spin–orbit coupling a gap in r²SCAN is usually too narrow, so it needn't be nearer the real one than the gap without."], "caution": "Some of these results are doubtful; see the notes after them.", "structure": {"cell": {"a": 7.685, "b": 11.733, "c": 11.493, "beta": 108.81}, "sites": [["Bi", "8f", 0.1665, 0.1153, 0.093], ["Mo", "4e", 0, 0.8757, 0.25], ["Mo", "8f", 0.1449, 0.393, 0.5524], ["O", "8f", 0.0579, 0.4614, 0.9211], ["O", "8f", 0.0573, 0.2902, 0.4428], ["O", "8f", 0.1166, 0.2038, 0.8848], ["O", "8f", 0.1375, 0.0455, 0.4619], ["O", "8f", 0.1709, 0.0386, 0.7218], ["O", "8f", 0.2305, 0.3208, 0.6929]], "relaxed_in": "r²SCAN", "starting_structure": "a guess, made by putting other elements into another crystal's structure, and relaxing or resizing it with learned potentials"}, "values": {"electron_mass_mₑ": 3.6, "electron_masses_by_direction_mₑ": {"at 7° from a": 2.8, "at 7° from the normal to the ab plane": 2.9, "along b": 7.9}, "electron_density_of_states_mass_mₑ": 7.4, "effective_density_of_conduction_states_at_300_K_per_cm3": 5.1e+20, "conduction_bottom_at": "near k = (0, 0.59, 0)", "distance_to_the_next_conduction_band_eV": 0.0, "hole_mass_mₑ": 1.5, "hole_masses_by_direction_mₑ": {"normal to the bc plane": 0.88, "along b": 2.2, "along c": 2.5}, "hole_density_of_states_mass_mₑ": 1.6, "effective_density_of_valence_states_at_300_K_per_cm3": 5.3e+19, "valence_top_at": "Γ", "distance_to_the_next_valence_band_eV": 0.14}, "ground_state": {"method": "r²SCAN", "program": "dft", "energy_above_hull_meV_per_atom": 0, "magnetic_order": "none"}, "notes_on_the_results": {"notes": ["The remaining notes are on the crystal's structure and ground state.", "The ground state's band edges weren't searched for again with spin–orbit coupling, so its gap with that may be too wide.", "Without spin–orbit coupling, a wide gap in r²SCAN of an oxide of Bi is typically within about 10% of the measured edge of absorption."], "on_the_method": {"known_error": "We have no test on bands as narrow as its electrons', whose masses depend strongly on the functional, and whose real carriers often hop as small polarons."}}, "run_times": {"this_property": ["r²SCAN single point with band energies, 6 runs (34 atoms, 18 k-points): from 14 s (bands at 33 k-points) to 70 s (bands at 320 k-points) on 16 vCPUs (AMD EPYC), summing to 4.7 min.", "BoltzTraP2, band interpolation and Boltzmann transport (34 atoms, 10 bands, 576 irreducible k-points): 20 s on 4 vCPUs (AMD EPYC).", "Together these used 77 vCPU-minutes."]}}